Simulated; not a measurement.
{"material": "Fd-3m C(110) on F-43m TiPtGe(110)", "family": "junctions of semiconductors and insulators", "design": {"substrate": "TiPtGe", "film": "C", "fit": 1}, "method": "One abrupt interface between two stoichiometric slabs in vacuum, at 0 K, with the film strained to the substrate. Indices are on the axes of each space group's standard setting. Each crystal was relaxed beforehand in r²SCAN+rVV10 in VASP. The learned potential PET-MAD ranked its faces and endings, and with D3 chose the arrangement, and but for magnetic metals and some other magnets set the film's thinning and inner displacements and each slab's far face, which DFT holds as they are. r²SCAN+rVV10 in our DFT code (PAW, 480 eV, dipole correction) relaxed up to 6 Å on each side of the interface, and the same atoms of each slab alone, for up to three pairs of endings. The values are those of the pair with the highest work of separation less the cost of its two cuts, which is the potential's less what the bare slabs gain in DFT. A bare slab of diamond, Si, Ge or SiC is then run again, as a single point, from alternating spins on its atoms that lack a fourth neighbour. If that lowers it by over 0.02 J/m², the joined cell is run from the same start. A cell that spin lowers by over 0.005 J/m², and leaves with a force of over 0.3 eV/Å, is relaxed again with it, and each cell's lowest state counts. That is done for the first pair of endings, and for any other that trails it by less than the first's bare slabs gain plus 0.15 J/m², and their ranking then counts each joined cell's gain too. Band edges are those of the unstrained bulk crystals in HSE06, plus any spin–orbit shift, lined up by the atoms' potentials in each slab's middle, and followed to the interface along any field there. The spin–orbit shifts of TiPtGe are from r²SCAN in VASP.", "check_against_measurements": {"summary": "The valence offsets were compared with published measurements on 103 pairs, whatever face was measured, and the conduction offsets on 40, many of them derived from measured gaps. They were 0.91 and 0.93 eV off (root mean square). Half of the valence offsets were within 0.38 eV, but 19 missed by over 1 eV, and the worst by 3.9 eV. Sorted afterwards, those with a face that is said to be made neutral by a partly filled plane, or with a warning of a field, did no better than predicting no change, and those with a gap of over 6 eV were about 1.2 eV off. The work and the dipole are unchecked. About a fifth of the library was added after this comparison: most of its magnets, ordered alloys and semimetals, every crystal of over 24 atoms, and those with Pr, Nd or a noble gas.", "properties": {"valence offset": {"bar": "missed, with a mean error in a change of 0.92 eV, against a bar of 0.35 and 1.76 for predicting no change", "least_change_taken_as_resolved": "0.95 eV"}, "conduction offset": {"bar": "missed, with a mean error in a change of 0.70 eV, against a bar of 0.35 and 1.42 for predicting no change", "least_change_taken_as_resolved": "0.95 eV"}}}, "known_limit": "Our DFT code often warns that a k-mesh, which is shifted off Γ, lacks the crystal's symmetry. For 107 bulk crystals with that warning, the HSE06 gaps were within 0.1 eV of VASP's. Its effect on the slabs is untested.", "warnings": ["Nothing tests how far the two crystals would react in time, or whether this interface could be grown. Other faces, endings or oxygen contents can give very different values."], "caution": "Some of these results are doubtful; see the notes after them.", "substrate": {"formula": "TiPtGe", "space_group": "F-43m", "lattice_lengths_A": [5.937, 5.937, 5.937], "face": "(110)", "cells_in_the_ending": 1, "outer_planes_before_relaxing": "TiPtGe, TiPtGe at 2.1 Å", "on_the_relaxed_bare_face": "each element's outermost atom lies at a depth of 0.0 Å for Ge, 0.1 Å for Ti and 0.2 Å for Pt", "hse06_gap_eV": 1.5, "r2scan_rvv10_gap_without_spin_orbit_coupling_eV": 1.1, "spin_orbit_coupling_included": true, "bare_ionisation_energy_eV": 4.76, "bare_electron_affinity_eV": 3.26}, "film": {"formula": "C", "space_group": "Fd-3m", "lattice_lengths_A": [3.559, 3.559, 3.559], "face": "(110)", "cells_in_the_ending": 1, "outer_planes_before_relaxing": "C₂, C₂ at 1.3 Å, C₂ at 2.5 Å", "note": "The lattice lengths are the unstrained crystal's, and the bare levels the strained film's.", "hse06_gap_eV": 5.3, "r2scan_rvv10_gap_without_spin_orbit_coupling_eV": 4.34, "spin_orbit_coupling_included": false, "bare_ionisation_energy_eV": 6.34, "bare_electron_affinity_eV": 1.04}, "fit": "3 cells of C(110) on 1 of TiPtGe(110), with [1-1-2] along [1-10], in 24.9 Å² and 105 atoms; the film is strained by −3.7% and −3.7% in the plane and +0.5% along its normal", "values": {"valence_offset_eV": -0.01, "conduction_offset_eV": 3.79, "work_of_separation_J_per_m2": 4.56, "shortest_distance_across_A": 2.0, "interface_dipole_eV": 1.57, "alignment": "between types I and II, as the two valence edges are nearly level"}, "standard_errors": {}, "definitions": {"valence_offset_eV": "The film's valence edge less the substrate's.", "conduction_offset_eV": "The film's conduction edge less the substrate's.", "work_of_separation_J_per_m2": "The energy to part the interface into two relaxed slabs, with the film still strained.", "shortest_distance_across_A": "The shortest distance between an atom of the substrate and one of the film.", "interface_dipole_eV": "How far joining raises the film's levels against the substrate's, from where a common vacuum level puts them."}, "search": ["the learned potential PET-MAD, with D3's dispersion, relaxed 32 placings, and has a work of separation of 4.76 J/m² for this one", "TiPtGe ends, before relaxing and in one cell of its face, in TiPtGe, TiPtGe at 2.1 Å", "C ends, before relaxing and in one cell of its face, in C₂, C₂ at 1.3 Å, C₂ at 2.5 Å", "the far face of C, away from the interface, is capped with hydrogen, which the count of atoms includes"], "other_endings": [], "bonding": "shortest distance across 2.00 Å (C–Ge, the film's atom first); contacts within 1.17 times their covalent radii and 0.7 Å of both atoms' shortest: C–Ge 4.0 per nm² at 2.00 Å, C–Ti 16.0 per nm² at 2.06–2.38 Å, C–Pt 12.0 per nm² at 2.17–2.37 Å", "structure": {"cell_A": [[4.198, 0.0, 0.0], [0.0, 5.937, 0.0], [0.0, 0.0, 50.4]], "symbols": "Ti Pt Ge Ti Pt Ge Ti Pt Ge Ti Pt Ge Ti Pt Ge Ti Pt Ge Ti Pt Ge Ti Pt Ge Ti Pt Ge Ti Pt Ge Ti Pt Ge C C C C C C C C C C C C C C C C C C C C C C H H C C C C C C C C C C C C C C C C C C C C C C H H C C C C C C C C C C C C C C C C C C C C C C H H", "substrate_atoms": 33, "positions_from_the_learned_potential_A": [[0.0, 5.91, 7.17], [2.1, 4.44, 7.25], [0.0, 2.99, 7.08], [2.1, 2.96, 9.2], [4.2, 1.47, 9.24], [2.1, 0.02, 9.24], [0.0, 0.0, 11.32], [2.1, 4.46, 11.31], [0.0, 2.97, 11.32], [2.1, 2.97, 13.41], [0.0, 1.48, 13.41], [2.1, 0.0, 13.41], [0.0, 0.0, 15.5], [2.1, 4.45, 15.5], [0.0, 2.97, 15.5], [2.1, 2.97, 17.6], [0.0, 1.48, 17.6], [2.1, 0.0, 17.6], [0.0, 0.0, 19.7], [2.1, 4.45, 19.7], [0.0, 2.97, 19.7], [2.1, 2.97, 21.8], [0.0, 1.48, 21.8], [2.1, 0.0, 21.8], [0.0, 5.93, 23.89], [2.1, 4.45, 23.91], [4.2, 2.97, 23.86], [2.1, 2.92, 25.93], [4.18, 1.44, 25.94], [2.05, 5.86, 26.09], [3.87, 0.37, 28.25], [2.1, 4.31, 28.2], [0.06, 3.06, 27.87], [3.77, 3.27, 42.42], [2.38, 2.77, 42.42], [1.68, 3.27, 41.17], [1.67, 4.75, 41.17], [3.77, 3.26, 39.91], [2.37, 2.77, 39.91], [1.68, 3.26, 38.65], [1.67, 4.75, 38.65], [3.77, 3.26, 37.39], [2.37, 2.77, 37.39], [1.68, 3.26, 36.12], [1.67, 4.75, 36.12], [3.77, 3.26, 34.86], [2.37, 2.77, 34.86], [1.68, 3.26, 33.59], [1.67, 4.75, 33.59], [3.78, 3.26, 32.33], [2.38, 2.77, 32.33], [1.68, 3.27, 31.06], [1.66, 4.75, 31.07], [3.78, 3.25, 29.86], [2.41, 2.78, 29.82], [0.07, 2.92, 43.32], [1.88, 3.12, 43.32], [0.97, 5.25, 42.42], [3.78, 4.75, 42.42], [3.07, 5.24, 41.17], [3.07, 0.79, 41.17], [0.98, 5.24, 39.91], [3.77, 4.75, 39.91], [3.07, 5.24, 38.65], [3.07, 0.79, 38.65], [0.98, 5.24, 37.39], [3.77, 4.75, 37.39], [3.07, 5.24, 36.12], [3.07, 0.79, 36.12], [0.98, 5.24, 34.86], [3.77, 4.75, 34.86], [3.07, 5.24, 33.59], [3.07, 0.79, 33.59], [0.97, 5.24, 32.33], [3.76, 4.75, 32.33], [3.05, 5.26, 31.06], [3.07, 0.81, 31.04], [0.96, 5.25, 29.78], [3.75, 4.72, 29.84], [1.47, 4.9, 43.32], [3.28, 5.1, 43.32], [2.37, 1.29, 42.42], [0.98, 0.79, 42.42], [0.28, 1.29, 41.17], [0.27, 2.77, 41.17], [2.38, 1.29, 39.91], [0.97, 0.79, 39.91], [0.28, 1.29, 38.65], [0.27, 2.77, 38.65], [2.38, 1.29, 37.39], [0.97, 0.79, 37.39], [0.28, 1.29, 36.12], [0.27, 2.77, 36.12], [2.38, 1.29, 34.86], [0.97, 0.79, 34.86], [0.28, 1.29, 33.59], [0.27, 2.77, 33.59], [2.38, 1.29, 32.32], [0.97, 0.79, 32.33], [0.29, 1.28, 31.05], [0.3, 2.75, 31.07], [2.38, 1.3, 29.7], [0.99, 0.79, 29.79], [2.87, 0.94, 43.32], [0.48, 1.14, 43.32]], "relaxed_positions_A": [[0.0, 5.91, 7.17], [2.1, 4.44, 7.25], [0.0, 2.99, 7.08], [2.1, 2.96, 9.2], [4.2, 1.47, 9.24], [2.1, 0.02, 9.24], [0.0, 0.0, 11.32], [2.1, 4.46, 11.31], [0.0, 2.97, 11.32], [2.1, 2.97, 13.41], [0.0, 1.48, 13.41], [2.1, 0.0, 13.41], [0.0, 0.0, 15.5], [2.1, 4.45, 15.5], [0.0, 2.97, 15.5], [2.1, 2.97, 17.6], [0.0, 1.48, 17.6], [2.1, 0.0, 17.6], [0.0, 0.0, 19.7], [2.1, 4.45, 19.7], [0.0, 2.97, 19.7], [2.1, 2.97, 21.8], [0.0, 1.48, 21.8], [2.1, 0.0, 21.8], [-0.01, 5.94, 23.91], [2.09, 4.46, 23.91], [4.19, 2.98, 23.87], [2.09, 2.96, 25.97], [4.16, 1.49, 25.95], [2.05, 5.9, 26.08], [3.98, 0.27, 28.22], [2.1, 4.33, 28.17], [0.07, 3.02, 27.92], [3.77, 3.27, 42.42], [2.38, 2.76, 42.42], [1.68, 3.26, 41.18], [1.67, 4.75, 41.18], [3.78, 3.26, 39.91], [2.37, 2.77, 39.91], [1.68, 3.26, 38.65], [1.67, 4.75, 38.65], [3.78, 3.26, 37.39], [2.37, 2.77, 37.39], [1.68, 3.26, 36.12], [1.67, 4.75, 36.12], [3.78, 3.26, 34.86], [2.37, 2.77, 34.86], [1.68, 3.26, 33.6], [1.67, 4.75, 33.6], [3.78, 3.26, 32.33], [2.38, 2.77, 32.33], [1.68, 3.26, 31.06], [1.65, 4.74, 31.07], [3.78, 3.25, 29.85], [2.41, 2.77, 29.81], [0.07, 2.91, 43.32], [1.88, 3.12, 43.32], [0.97, 5.24, 42.42], [3.78, 4.74, 42.42], [3.08, 5.24, 41.18], [3.07, 0.79, 41.18], [0.98, 5.24, 39.91], [3.77, 4.75, 39.91], [3.08, 5.24, 38.65], [3.07, 0.79, 38.65], [0.98, 5.24, 37.39], [3.77, 4.75, 37.39], [3.08, 5.24, 36.12], [3.07, 0.79, 36.12], [0.98, 5.24, 34.86], [3.77, 4.75, 34.86], [3.08, 5.24, 33.6], [3.07, 0.79, 33.6], [0.97, 5.24, 32.33], [3.76, 4.75, 32.33], [3.05, 5.25, 31.07], [3.08, 0.8, 31.04], [0.95, 5.24, 29.78], [3.73, 4.72, 29.84], [1.47, 4.89, 43.32], [3.28, 5.1, 43.32], [2.37, 1.29, 42.42], [0.98, 0.78, 42.42], [0.28, 1.28, 41.18], [0.27, 2.77, 41.18], [2.38, 1.28, 39.91], [0.97, 0.79, 39.91], [0.28, 1.28, 38.65], [0.27, 2.77, 38.65], [2.38, 1.28, 37.39], [0.97, 0.79, 37.39], [0.28, 1.28, 36.12], [0.27, 2.77, 36.12], [2.38, 1.28, 34.86], [0.97, 0.79, 34.86], [0.28, 1.28, 33.6], [0.27, 2.77, 33.6], [2.38, 1.28, 32.32], [0.98, 0.79, 32.33], [0.29, 1.27, 31.05], [0.29, 2.75, 31.07], [2.41, 1.29, 29.7], [1.01, 0.79, 29.78], [2.87, 0.94, 43.32], [0.48, 1.14, 43.32]], "largest_force_eV_per_A": 0.213}, "spins_of_the_dangling_bonds": ["from a start with alternating spins, and in our DFT code's spheres, the 6 atoms with dangling bonds on C's joining face keep 0.26 µB, of both signs, when it's bare, and next to none in the joined cell", "spin on the dangling bonds of its joining face lowers C's bare slab by 0.54 J/m², once it's relaxed again", "starting the dangling bonds with spin lowers the joined cell by next to nothing"], "notes_on_the_results": {"warnings": ["Alone, the slab of TiPtGe has states deep in its gap, as a face that isn't fully reconstructed does. Its bare levels, the dipole and the work may therefore be far from a real surface's, and so may the line-up where the crystals hardly bond.", "Alone, the slab of C has states deep in its gap, as a face that isn't fully reconstructed does. Its bare levels, the dipole and the work may therefore be far from a real surface's, and so may the line-up where the crystals hardly bond.", "The dangling bonds' spins were started only in the collinear ways that the method names, on structures that were found without them. r²SCAN often favours magnetism too much, and the real face may have none."]}, "run_times": ["structure search with the learned potential PET-MAD and D3 (105 atoms): 236 s on 16 vCPUs (AMD EPYC).", "r²SCAN+rVV10 potentials and edges of a bulk crystal in our DFT code, 2 runs (2 to 3 atoms): 5 to 7 s each on 16 vCPUs (AMD EPYC).", "HSE06 band edges of a bulk crystal in our DFT code, 2 runs (2 to 3 atoms): 4 to 8 s each on 16 vCPUs (AMD EPYC).", "r²SCAN+rVV10 relaxation of a slab in our DFT code, 3 runs (33 to 105 atoms): 86 to 333 s each on 16 vCPUs (AMD EPYC, Intel Xeon).", "r²SCAN+rVV10 single point of a slab in our DFT code, 3 runs (33 to 105 atoms): 25 to 159 s each on 16 vCPUs (Intel Xeon).", "r²SCAN+rVV10 single point of a slab, from further starts of its spins, in our DFT code, 3 runs (72 to 105 atoms): 62 to 454 s each on 16 vCPUs (Intel Xeon).", "r²SCAN+rVV10 relaxation of a slab, from further starts of its spins, in our DFT code (72 atoms): 577 s on 16 vCPUs (Intel Xeon).", "HSE06 band edges of TiPtGe, at listed points and over the zone, in our DFT code (3 atoms): 16 s on 16 vCPUs (Intel Xeon).", "HSE06 band edges of C, at listed points and over the zone, in our DFT code (2 atoms): 6 s on 16 vCPUs (AMD EPYC)."]}